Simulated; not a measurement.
{"formula": "Rb3GdSb2O6", "space_group": "P-3m1", "property": "magnetic ground state among collinear orders", "method": {"name": "r²SCAN", "program": "dft", "known_error": "On compounds whose moments are Gd's in our tests, it told rightly whether a magnet has a net moment or is an antiferromagnet in 74 of 88, and gave a net moment to 14 of the 68 antiferromagnets. Its competing phases and elements may have used any of our builds. Put on one zero, their energies agreed within 0.13 meV per atom in nine of ten, but about one magnetic run in fifty ended in another state."}, "notes": ["The moments are spins alone, and a site's is that within a sphere whose radius is about 0.4 of its atom's shortest bond.", "The values with spin–orbit coupling rest on a further run, with no atom moved and the spins started along c. All the others leave it out.", "The gap in r²SCAN is typically 20 to 30% too narrow, by our tests."], "caution": "Some of these results are doubtful; see the notes after them.", "values": {"magnetic_order": "ferromagnetic", "kind_of_order_is_decided_in_this_method": false, "net_moment_μB_per_formula_unit": 7.0, "magnetisation_T": 0.33, "site_moments_μB": {"Gd": 6.86}, "with_spin_orbit": {"sizes_of_spin_moments_μB": {"Gd": 6.83}, "net_spin_moment_μB_per_formula_unit": 6.97}, "without_it_on_the_same_k_points": {"sizes_of_spin_moments_μB": {"Gd": 6.86}, "net_spin_moment_μB_per_formula_unit": 7.0}, "list_of_orders": [{"order": "spins opposed in 2/3 of the Gd–Gd pairs at 6.17 Å and none at 7.47 Å", "energy_meV_per_magnetic_atom": -0.1}, {"order": "spins opposed in 2/3 of the Gd–Gd pairs at 6.17 Å and all at 7.47 Å", "energy_meV_per_magnetic_atom": -0.1}, {"order": "spins opposed in none of the Gd–Gd pairs at 6.17 Å and all at 7.47 Å", "energy_meV_per_magnetic_atom": 0.0}, {"order": "parallel spins", "energy_meV_per_magnetic_atom": 0}]}, "structure": {"cell": {"a": 6.168, "c": 7.47}, "sites": [["Rb", "1a", 0, 0, 0], ["Rb", "2d", "1/3", "2/3", 0.3442], ["Gd", "1b", 0, 0, 0.5], ["Sb", "2d", "1/3", "2/3", 0.8067], ["O", "6i", 0.1741, 0.8259, 0.6828]], "relaxed_in": "r²SCAN", "starting_structure": "a guess, made by putting other elements into another crystal's structure, and relaxing or resizing it with learned potentials"}, "ground_state": {"method": "r²SCAN", "program": "dft", "energy_above_hull_meV_per_atom": 0}, "notes_on_the_results": {"notes": ["By their coarse meshes of k-points, the list's energies can be several meV off.", "The lowest orders that were compared lie within 1 meV per magnetic atom of each other, so in this method the crystal would order only below about 10 K, if at all, unless other pairs of spins couple more strongly.", "The magnetic order is undecided, since the lowest states are too close to rank with confidence. One of them has opposed spins and no net moment, and the values are for another.", "No state is clearly lower than this one, of those found from four collinear starts. The list's distances and energies, per Gd, are from rougher runs with fewer k-points, on the structure relaxed from parallel spins. With the full k-points, and relaxed only where that promised a gain, the best other state lies 0.1 meV per Gd lower. That is so slight that parallel spins are shown by convention. The gap depends on the order: in r²SCAN and on the same k-points, another state, with opposed spins and no net moment, has a gap that is 0.10 eV wider."]}}